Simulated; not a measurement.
{"series": "The ideal strength of AlB2-type crystals in tension along [1 0 -1 0]", "what_changes": "the crystal", "about": "These values are gathered from the members' own records, and the series may have further members that aren't given here. A pair of members is compared in the methods that have both. The methods disagree on it if two put it in opposite orders, each by more than any stated margin, and it's otherwise too close to tell if one is within that margin. Signs are counted likewise. A percentage is null where the mean size is within the margin. Agreement between methods doesn't show that they're right.", "quantities": [{"quantity": "the peak stress, in GPa", "methods_and_checks": ["The ideal strength is the first peak of the true stress against the engineering strain, along a path that keeps the cell's periodicity and the symmetry that the load leaves. It is an upper bound for a crystal with no defects, and real ones usually fail far below it. Each functional followed its own path in VASP 6.6.1 (a patched build). On the cases calculated so far, the main method missed its check against published measurements, most of them taken from abstracts or at second hand: the limit in tension should be at least the strength of the best whiskers, nanowires and sheets, and was 2.4 times that at the median of 31 axes. But it was over 10% below in 5, mostly fcc metals along [1 1 0], whose measurements are themselves doubtful. Over all, the order was right in 84% of the pairs whose measurements differ by over 30%."], "members": [{"member": "AlB2-type TiB2", "r2SCAN": 54.0, "PBEsol": 57.2, "RPBE": 50.6}, {"member": "AlB2-type ZrB2", "r2SCAN": 30.8, "PBEsol": 34.3, "RPBE": 30.0}, {"member": "AlB2-type HfB2", "r2SCAN": 35.4, "PBEsol": 38.0, "RPBE": 32.7}], "agreement": {"margin": 0.2, "all methods": {"on_each_member's_sign": {"agree": 3, "disagree": 0}, "on_each_pair's_order": {"agree": 3, "disagree": 0}}, "PBEsol against r2SCAN": {"on_each_member's_sign": {"agree": 3, "disagree": 0}, "on_each_pair's_order": {"agree": 3, "disagree": 0}, "mean_difference": 3.1, "mean_absolute_difference_as_percent_of_the_mean_size": 7.7, "mean_absolute_difference_in_changes_between_members_as_percent_of_their_mean_size": 3.9}, "RPBE against r2SCAN": {"on_each_member's_sign": {"agree": 3, "disagree": 0}, "on_each_pair's_order": {"agree": 3, "disagree": 0}, "mean_difference": -2.3, "mean_absolute_difference_as_percent_of_the_mean_size": 5.7, "mean_absolute_difference_in_changes_between_members_as_percent_of_their_mean_size": 11.2}}}, {"quantity": "the strain at the peak, in per cent", "methods_and_checks": ["The ideal strength is the first peak of the true stress against the engineering strain, along a path that keeps the cell's periodicity and the symmetry that the load leaves. It is an upper bound for a crystal with no defects, and real ones usually fail far below it. Each functional followed its own path in VASP 6.6.1 (a patched build). On the cases calculated so far, the main method missed its check against published measurements, most of them taken from abstracts or at second hand: the limit in tension should be at least the strength of the best whiskers, nanowires and sheets, and was 2.4 times that at the median of 31 axes. But it was over 10% below in 5, mostly fcc metals along [1 1 0], whose measurements are themselves doubtful. Over all, the order was right in 84% of the pairs whose measurements differ by over 30%."], "members": [{"member": "AlB2-type TiB2", "r2SCAN": 15.0, "PBEsol": 16.0, "RPBE": 15.0}, {"member": "AlB2-type ZrB2", "r2SCAN": 10.0, "PBEsol": 11.2, "RPBE": 10.9}, {"member": "AlB2-type HfB2", "r2SCAN": 11.3, "PBEsol": 12.5, "RPBE": 11.2}], "agreement": {"margin": 2.0, "all methods": {"on_each_member's_sign": {"agree": 3, "disagree": 0}, "on_each_pair's_order": {"agree": 2, "disagree": 0, "too_close_to_tell": 1}}, "PBEsol against r2SCAN": {"on_each_member's_sign": {"agree": 3, "disagree": 0}, "on_each_pair's_order": {"agree": 2, "disagree": 0, "too_close_to_tell": 1}, "mean_difference": 1.13, "mean_absolute_difference_as_percent_of_the_mean_size": 9.4, "mean_absolute_difference_in_changes_between_members_as_percent_of_their_mean_size": 4.0}, "RPBE against r2SCAN": {"on_each_member's_sign": {"agree": 3, "disagree": 0}, "on_each_pair's_order": {"agree": 2, "disagree": 0, "too_close_to_tell": 1}, "mean_difference": 0.267, "mean_absolute_difference_as_percent_of_the_mean_size": 2.8, "mean_absolute_difference_in_changes_between_members_as_percent_of_their_mean_size": 20.0}}}]}